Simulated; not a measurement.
{"reaction": "Al(CH3CH(CH3)O)(CH3)2 + F → Al(CH3CH(CH2)O)(CH3)2 + HF", "what": "Abstraction in the gas: F takes H from C.", "abbreviations": {"CH3CH(CH3)O": "isopropoxide"}, "about": "One reaction of two uncharged molecules in the gas. The first is a precursor for atomic layer or chemical vapour deposition, a fragment of one or the product of its earlier exchanges, and the other a co-reactant, etchant, by-product or radical that it may meet. Such reactions run where doses overlap, and are only analogues of those on a surface. The reaction was listed by rule, so the same pair may react faster in another way, and its molecules may never have been made. Each is taken as a monomer, though some, such as BH3 and many of Al's, dimerise. Formulas show which atoms are joined, and no multiple bonds.", "method": {"program": "PySCF 2.15.1, in Gaussian basis sets with density fitting. Elements beyond Kr have scalar-relativistic core potentials, and lighter ones no relativity.", "search": "The learned potential OrbMol-v2 searched each molecule's shapes, conformers and spins. It sought the path from random guesses with the bonds half made, and by drawing the free molecules together, and followed each saddle down on both sides. Isomers of one complex are taken to interconvert freely.", "structures": "The lowest few forms of each molecule and the lowest path's saddles were relaxed in ωB97X-D3(BJ), in def2-TZVP with def2-SVP on C and H. So were that path's intermediates, and the reactants' complex and the deepest one where the potential binds them by over 34 kJ/mol, in one whole spin. That functional also gave the harmonic vibrations (by finite differences), the dipoles, the Mayer bond orders and the Hirshfeld charges, whose free atoms are spherical, spin-restricted Hartree–Fock ones.", "energies": "Single points on those structures in def2-TZVPD, with no counterpoise correction. ωB97M-V is the main method, and each molecule has the spin that is lowest in it. Open shells are unrestricted, and so is a singlet saddle, pair's complex or molecule with a partly filled d shell, where ωB97X-D3(BJ) finds that lower. Those states were tested for stability only in that functional, from which the others start. The d⁰ molecules of Cr, Ru and Os were tested too, unless a doubt says otherwise, but are taken as open shells only where all four functionals prefer that by 8 kJ/mol or more, since exact exchange favours it. Other singlet molecules are restricted and untested. r²SCAN has no exact exchange, and usually puts barriers too low. Spin–orbit coupling is left out, but for the levels of free O, OH and halogen atoms, which are from separate first-order PBE0 runs in our DFT code.", "CCSD(T)": "On restricted Hartree–Fock orbitals with a frozen core, in def2-TZVPP, plus MP2's change on going to def2-QZVPP. It isn't extrapolated to a complete basis. Transition metals' outer s and p shells, and the d shells of Ga to Br and In to I, are correlated in these valence bases with no counterpoise correction, which overbinds their saddles and complexes (by up to 26 kJ/mol, or 39%, in a few tests in MP2).", "thermal_terms": "Ideal gases at 1 bar, of rigid rotors with unscaled harmonic vibrations, each in one conformer. The entropy of modes under about 100 cm⁻¹ is damped by Grimme's formula. All the methods share these terms.", "rates": "Transition-state theory from the free reactants over each saddle, with Eckart's tunnelling. That is in series with their meeting, as hard spheres 5 Å across, and with the products' parting, by detailed balance with such a meeting (or for a single product, with its falling apart at kT/h). They're forward rates, in the limit of high pressure, with any complex in a steady state. An error of 10 kJ/mol changes one eightfold at 300 °C. The shared entropies' error can be tenfold too, and isn't in the spread."}, "known_errors": ["Against measurements on small molecules, ωB97M-V missed three of our five marks. Its reaction enthalpies are off by 7 kJ/mol on average (8%) in 27 cases with no transition metal, which passed, and by 20 (24%) in 14 with one, which missed. Its 16 rates of abstraction are off threefold on average, which passed. Its 12 other rates are off twentyfold, and their changes between like cases by 106%, which missed. The worst are its only two of transition metals: Ti(NMe2)4 with NH3 is ten million times too slow, for no known reason, and Fe(CO)4 with H2, which changes spin, 20,000 times too fast. Its 20 activation energies are off by 7 kJ/mol (42%), which missed. In that order CCSD(T), which lacks that Ti case, is off by 6%, 16%, elevenfold, eightfold and 21%. Four more cases have no calculated rate. Nearly all the rates are of silanes and germanes, and none is of Mo, W, Ru, Rh or Ir, nor of an exchange between centres, a silylation, an addition to an oxo or a transfer of O.", "In 47 random cases with a rate, most of them small, a separate search from other random starts gave one over ten times higher in 1 (2%), by 300,000 times, and over ten times lower in 2.", "DFT refines only the potential's lowest saddle for a stage, unless that fails. "], "molecules": {"Al(CH3CH(CH3)O)(CH3)2": {"spin": "singlet", "reacting_bonds": ["C–H 1.10 Å, order 0.97"], "charges_e": ["Al +0.61", "C -0.12"], "dipole_D": 0.99, "symmetry_number": 1}, "F": {"spin": "doublet", "dipole_D": 0.0, "symmetry_number": 1}, "Al(CH3CH(CH2)O)(CH3)2": {"spin": "doublet", "charges_e": ["Al +0.60"], "dipole_D": 1.06, "symmetry_number": 1}, "HF": {"spin": "singlet", "reacting_bonds": ["F–H 0.93 Å, order 0.97"], "charges_e": ["F -0.22"], "dipole_D": 1.9, "symmetry_number": 1}}, "reaction_enthalpy_at_298_K_kJ_mol": {"ωB97M-V": -131.8, "PW6B95-D3(BJ)": -133.1, "PBE0-D3(BJ)": -134.6, "r²SCAN-D4": -146.8, "CCSD(T)": -136.3, "range": "15.0 kJ/mol, 11% of their mean size", "signs": "agree"}, "of_which_zero_point_kJ_mol": -14.6, "reaction_entropy_at_298_K_J_mol_K": 15.4, "ωB97M-V_reaction_free_energy_at_1_bar_kJ_mol": {"100 °C": -137.7, "200 °C": -139.8, "300 °C": -142.0, "400 °C": -144.2}, "paths": [{"whole_spin": "doublet", "tries": 88, "path": "The lowest found. A lower one may exist.", "stages": [{"no_barrier": "On the potential the free reactants can fall together into the products' complex with no barrier. ωB97X-D3(BJ) single points at 18 places on that approach, from +3 to -123 kJ/mol over those molecules in their lowest spins, show none over 4 kJ/mol, though one between two of them wouldn't show, and that functional and basis tend to bind more than ωB97M-V does."}], "lowest_complexes_found": [{"what": "the reactants' complex", "enthalpy_over_the_free_reactants_at_298_K_kJ_mol": {"ωB97M-V": -340.6, "PW6B95-D3(BJ)": -349.6, "PBE0-D3(BJ)": -340.9, "r²SCAN-D4": -369.3, "range": "28.7 kJ/mol, 8% of their mean size", "signs": "agree"}, "entropy_at_298_K_J_mol_K": -125.0, "parting": ["C–H 1.10 Å, order 0.96"], "forming": ["F–H 2.79 Å, order 0.00"], "other_bonds_between_the_two": ["Al–F 1.67 Å, order 1.03"], "charge_on_the_first_reactants_atoms_e": 0.32, "spin_on_them": 0.98}]}], "rates": {"no_saddle": "The methods enter only by the reaction's free energy, so their agreement says nothing of the rate's error.", "°C": [100, 200, 300, 400], "log10_rate_constant_cm3_per_molecule_and_s": {"hard spheres": [-9.3, -9.2, -9.2, -9.1]}, "ωB97M-V_log10_chance_per_collision": [0.0, 0.0, 0.0, 0.0], "ωB97M-V_limited_at_300_°C_by": "the reactants' meeting, so this is only a ceiling, and the need to line up can make the real rate far lower"}, "doubts": ["Some of these results are doubtful; see the notes after them."], "notes_on_the_results": {"doubts": ["At 100 °C and 1 bar a complex's free energy in ωB97M-V is 156 kJ/mol under both the free reactants' and the products'. So once collisions have cooled it the pair can be held there, and the products may come far more slowly than this rate, which counts only free reactants."]}, "run_times": ["search over shapes, conformers and spins, with the learned potential OrbMol-v2, 3 runs (2 to 20 atoms): 12 to 82 s each on 4 vCPUs (AMD EPYC).", "ωB97X-D3(BJ) relaxations and vibrations, and single points in four functionals, in PySCF, 2 runs (19 to 20 atoms): 726 to 1,363 s each on 8 vCPUs (AMD EPYC, Intel Xeon).", "ωB97X-D3(BJ) relaxations and vibrations, and single points in four functionals, in PySCF, 2 runs (1 to 2 atoms): 7 to 10 s each on 4 vCPUs (AMD EPYC, Intel Xeon).", "search for a reaction's path, with the learned potential OrbMol-v2 (21 atoms): 796 s on 16 vCPUs (AMD EPYC).", "ωB97X-D3(BJ) single points along a path, in PySCF (21 atoms): 785 s on 8 vCPUs (AMD EPYC).", "ωB97X-D3(BJ) relaxation of a complex, its vibrations, and single points in four functionals, in PySCF (21 atoms): 2,161 s on 8 vCPUs (AMD EPYC).", "CCSD(T) in a triple-zeta basis, and MP2 in that and a quadruple-zeta one, in PySCF (20 atoms): 2,099 s on 16 vCPUs (Intel Xeon).", "CCSD(T) in a triple-zeta basis, and MP2 in that and a quadruple-zeta one, in PySCF, 2 runs (1 to 2 atoms): 4 to 5 s each on 4 vCPUs (AMD EPYC, Intel Xeon).", "CCSD(T) in a triple-zeta basis, and MP2 in that and a quadruple-zeta one, in PySCF (19 atoms): 10,458 s on 32 vCPUs (AMD EPYC)."]}